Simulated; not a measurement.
{"material": "Pna2₁ BiInO₃(100) on Fd-3m Ge(110)", "family": "junctions of semiconductors and insulators", "design": {"substrate": "Ge", "film": "BiInO3", "fit": 1}, "method": "One abrupt interface between two stoichiometric slabs in vacuum, at 0 K, with the film strained to the substrate. Indices are on the axes of each space group's standard setting. Each crystal was relaxed beforehand in r²SCAN+rVV10 in VASP. The learned potential PET-MAD ranked its faces and endings, and with D3 chose the arrangement, and but for magnetic metals and some other magnets set the film's thinning and inner displacements and each slab's far face, which DFT holds as they are. r²SCAN+rVV10 in our DFT code (PAW, 480 eV, dipole correction) relaxed up to 6 Å on each side of the interface, and the same atoms of each slab alone, for up to three pairs of endings. The values are those of the pair with the highest work of separation less the cost of its two cuts, which is the potential's less what the bare slabs gain in DFT. Band edges are those of the unstrained bulk crystals in HSE06, plus any spin–orbit shift, lined up by the atoms' potentials in each slab's middle, and followed to the interface along any field there. The spin–orbit shifts of BiInO₃ are HSE06's own, on that build. They're how far the whole zone's edges move, against the mean potential, when the coupling is turned on. The spin–orbit shifts of Ge are from r²SCAN in VASP.", "check_against_measurements": {"summary": "The valence offsets were compared with published measurements on 103 pairs, whatever face was measured, and the conduction offsets on 40, many of them derived from measured gaps. They were 0.91 and 0.93 eV off (root mean square). Half of the valence offsets were within 0.38 eV, but 19 missed by over 1 eV, and the worst by 3.9 eV. Sorted afterwards, those with a face that is said to be made neutral by a partly filled plane, or with a warning of a field, did no better than predicting no change, and those with a gap of over 6 eV were about 1.2 eV off. The work and the dipole are unchecked. About a fifth of the library was added after this comparison: most of its magnets, ordered alloys and semimetals, every crystal of over 24 atoms, and those with Pr, Nd or a noble gas.", "properties": {"valence offset": {"bar": "missed, with a mean error in a change of 0.92 eV, against a bar of 0.35 and 1.76 for predicting no change", "least_change_taken_as_resolved": "0.95 eV"}, "conduction offset": {"bar": "missed, with a mean error in a change of 0.70 eV, against a bar of 0.35 and 1.42 for predicting no change", "least_change_taken_as_resolved": "0.95 eV"}}}, "known_limit": "Our DFT code often warns that a k-mesh, which is shifted off Γ, lacks the crystal's symmetry. For 107 bulk crystals with that warning, the HSE06 gaps were within 0.1 eV of VASP's. Its effect on the slabs is untested.", "warnings": ["Nothing tests how far the two crystals would react in time, or whether this interface could be grown. Other faces, endings or oxygen contents can give very different values."], "caution": "Some of these results are doubtful; see the notes after them.", "substrate": {"formula": "Ge", "space_group": "Fd-3m", "lattice_lengths_A": [5.658, 5.658, 5.658], "face": "(110)", "cells_in_the_ending": 1, "outer_planes_before_relaxing": "Ge₂, Ge₂ at 2.0 Å", "hse06_gap_eV": 0.67, "r2scan_rvv10_gap_without_spin_orbit_coupling_eV": 0.44, "spin_orbit_coupling_included": true, "bare_ionisation_energy_eV": 4.75, "bare_electron_affinity_eV": 4.08}, "film": {"formula": "BiInO3", "space_group": "Pna2_1", "lattice_lengths_A": [5.972, 5.618, 8.322], "face": "(100)", "cells_in_the_ending": 1, "outer_planes_before_relaxing": "O₂, BiO at 0.9 Å, In₂O at 1.3 Å, Bi at 1.6 Å", "on_the_relaxed_bare_face": "each element's outermost atom lies at a depth of 0.0 Å for O, 0.5 Å for Bi and 1.1 Å for In", "note": "The lattice lengths are the unstrained crystal's, and the bare levels the strained film's.", "hse06_gap_eV": 3.68, "r2scan_rvv10_gap_without_spin_orbit_coupling_eV": 3.42, "spin_orbit_coupling_included": true, "bare_ionisation_energy_eV": 6.76, "bare_electron_affinity_eV": 3.08}, "fit": "1 cell of BiInO₃(100) on 2 of Ge(110), with [010] along [001], in 45.3 Å² and 118 atoms; the film is strained by +0.7% and −3.9% in the plane and +1.5% along its normal", "values": {"valence_offset_eV": -2.45, "conduction_offset_eV": 0.56, "work_of_separation_J_per_m2": 1.49, "shortest_distance_across_A": 1.85, "interface_dipole_eV": -0.45, "alignment": "straddling (type I), with the lower conduction edge in Ge and the higher valence edge in Ge"}, "standard_errors": {}, "definitions": {"valence_offset_eV": "The film's valence edge less the substrate's.", "conduction_offset_eV": "The film's conduction edge less the substrate's.", "work_of_separation_J_per_m2": "The energy to part the interface into two relaxed slabs, with the film still strained.", "shortest_distance_across_A": "The shortest distance between an atom of the substrate and one of the film.", "interface_dipole_eV": "How far joining raises the film's levels against the substrate's, from where a common vacuum level puts them."}, "search": ["the learned potential PET-MAD, with D3's dispersion, relaxed 32 placings, and has a work of separation of 1.47 J/m² for this one", "Ge ends, before relaxing and in one cell of its face, in Ge₂, Ge₂ at 2.0 Å", "BiInO₃ ends, before relaxing and in one cell of its face, in O₂, BiO at 0.9 Å, In₂O at 1.3 Å, Bi at 1.6 Å", "the far face of Ge, away from the interface, is capped with hydrogen, which the count of atoms includes"], "other_endings": [], "bonding": "shortest distance across 1.85 Å (O–Ge, the film's atom first); contacts within 1.17 times their covalent radii and 0.7 Å of both atoms' shortest: O–Ge 4.4 per nm² at 1.85–1.86 Å, Bi–Ge 4.4 per nm² at 2.86–2.98 Å", "structure": {"cell_A": [[0.0, 5.658, 0.0], [-8.002, 0.0, 0.0], [0.0, 0.0, 57.6]], "symbols": "Ge Ge Ge Ge Ge Ge Ge Ge Ge Ge Ge Ge Ge Ge Ge Ge Ge Ge Ge Ge Ge Ge H H Ge Ge Ge Ge Ge Ge Ge Ge Ge Ge Ge Ge Ge Ge Ge Ge Ge Ge Ge Ge Ge Ge H H O O Bi O In In O Bi O O O O Bi O In In O Bi O O O O Bi O In In O Bi O O O O Bi O In In O Bi O O O O Bi O In In O Bi O O O O Bi O In In O Bi O O O O Bi O In In O Bi O O", "substrate_atoms": 48, "positions_from_the_learned_potential_A": [[-2.0, 4.23, 8.45], [-4.0, 2.85, 8.45], [-4.0, 1.42, 10.43], [-2.0, 0.0, 10.43], [-2.0, 4.25, 12.43], [-4.0, 2.83, 12.43], [-4.0, 1.41, 14.43], [-2.0, 5.66, 14.43], [-2.0, 4.24, 16.43], [-4.0, 2.83, 16.43], [-4.0, 1.41, 18.43], [-2.0, 0.0, 18.43], [-2.0, 4.24, 20.43], [-4.0, 2.83, 20.43], [-4.0, 1.41, 22.43], [-2.0, 5.66, 22.43], [-1.98, 4.24, 24.43], [-4.01, 2.85, 24.41], [-4.01, 1.41, 26.38], [-2.0, 0.03, 26.41], [-2.06, 4.17, 28.34], [-4.0, 2.62, 28.47], [-2.0, 5.14, 7.21], [-3.99, 1.94, 7.21], [-6.0, 4.23, 8.45], [-8.0, 2.85, 8.45], [-8.0, 1.42, 10.43], [-6.0, 0.0, 10.43], [-6.0, 4.25, 12.43], [-8.0, 2.83, 12.43], [0.0, 1.41, 14.43], [-6.0, 5.66, 14.43], [-6.0, 4.24, 16.43], [0.0, 2.83, 16.43], [0.0, 1.41, 18.43], [-6.0, 0.0, 18.43], [-6.0, 4.24, 20.43], [0.0, 2.83, 20.43], [0.0, 1.41, 22.43], [-6.0, 5.66, 22.43], [-6.03, 4.25, 24.44], [-8.0, 2.8, 24.46], [-8.0, 1.45, 26.53], [-6.0, 0.01, 26.43], [-5.97, 4.17, 28.4], [-0.01, 2.81, 28.59], [-6.0, 5.14, 7.21], [-7.99, 1.94, 7.21], [-6.36, 1.93, 50.39], [-1.87, 1.9, 50.3], [-4.08, 1.01, 49.87], [-0.12, 4.56, 49.85], [-6.2, 3.72, 49.32], [-1.99, 3.71, 49.27], [-4.11, 3.03, 49.19], [-0.05, 1.02, 49.33], [-5.61, 5.6, 48.47], [-2.72, 5.55, 48.38], [-6.63, 2.75, 47.48], [-1.81, 2.85, 47.33], [-4.04, 3.77, 46.69], [-0.13, 0.15, 46.76], [-6.12, 0.88, 46.48], [-2.1, 0.9, 46.47], [-4.14, 1.61, 46.14], [-0.0, 3.7, 46.03], [-5.82, 4.67, 45.39], [-2.68, 4.8, 45.21], [-6.69, 1.98, 44.62], [-1.91, 1.81, 44.41], [-3.92, 0.9, 43.74], [-0.13, 4.44, 43.69], [-6.09, 3.75, 43.41], [-2.09, 3.73, 43.4], [-4.13, 3.04, 43.11], [-7.92, 0.92, 43.07], [-5.91, 0.01, 42.39], [-2.69, 5.5, 42.18], [-6.69, 2.67, 41.59], [-1.91, 2.84, 41.38], [-3.92, 3.75, 40.7], [-0.13, 0.21, 40.66], [-6.09, 0.9, 40.38], [-2.09, 0.92, 40.36], [-4.13, 1.61, 40.08], [-7.92, 3.72, 40.04], [-5.91, 4.65, 39.36], [-2.68, 4.8, 39.15], [-6.69, 1.98, 38.56], [-1.91, 1.81, 38.35], [-3.92, 0.9, 37.68], [-0.13, 4.44, 37.63], [-6.09, 3.75, 37.35], [-2.09, 3.73, 37.34], [-4.13, 3.04, 37.05], [-7.92, 0.92, 37.01], [-5.91, 0.01, 36.33], [-2.69, 5.5, 36.12], [-6.69, 2.67, 35.53], [-1.86, 2.79, 35.34], [-4.0, 3.76, 34.71], [-0.16, 0.28, 34.55], [-6.08, 0.94, 34.27], [-2.18, 0.93, 34.26], [-4.13, 1.67, 34.01], [-0.06, 3.79, 34.14], [-5.88, 4.64, 33.45], [-2.52, 4.71, 33.31], [-6.62, 1.79, 32.25], [-1.84, 1.67, 31.95], [-3.92, 1.02, 30.84], [-0.11, 4.33, 31.7], [-6.06, 3.75, 31.58], [-2.12, 3.76, 31.52], [-4.11, 3.16, 31.34], [-0.03, 0.82, 30.86], [-5.91, 5.18, 29.96], [-2.22, 5.18, 29.9]], "relaxed_positions_A": [[-2.0, 4.23, 8.45], [-4.0, 2.85, 8.45], [-4.0, 1.42, 10.43], [-2.0, 0.0, 10.43], [-2.0, 4.25, 12.43], [-4.0, 2.83, 12.43], [-4.0, 1.41, 14.43], [-2.0, 5.66, 14.43], [-2.0, 4.24, 16.43], [-4.0, 2.83, 16.43], [-4.0, 1.41, 18.43], [-2.0, 0.0, 18.43], [-2.0, 4.24, 20.43], [-4.0, 2.83, 20.43], [-4.0, 1.41, 22.43], [-2.0, 5.66, 22.43], [-1.98, 4.24, 24.43], [-4.01, 2.85, 24.41], [-4.01, 1.41, 26.37], [-2.01, 0.02, 26.41], [-2.07, 4.17, 28.34], [-3.99, 2.63, 28.47], [-2.0, 5.14, 7.21], [-3.99, 1.94, 7.21], [-6.0, 4.23, 8.45], [-8.0, 2.85, 8.45], [-8.0, 1.42, 10.43], [-6.0, 0.0, 10.43], [-6.0, 4.25, 12.43], [-8.0, 2.83, 12.43], [0.0, 1.41, 14.43], [-6.0, 5.66, 14.43], [-6.0, 4.24, 16.43], [0.0, 2.83, 16.43], [0.0, 1.41, 18.43], [-6.0, 0.0, 18.43], [-6.0, 4.24, 20.43], [0.0, 2.83, 20.43], [0.0, 1.41, 22.43], [-6.0, 5.66, 22.43], [-6.02, 4.24, 24.43], [-8.0, 2.8, 24.46], [-8.0, 1.44, 26.52], [-6.0, 0.0, 26.43], [-5.96, 4.17, 28.39], [-0.01, 2.81, 28.59], [-6.0, 5.14, 7.21], [-7.99, 1.94, 7.21], [-6.34, 1.92, 50.36], [-1.85, 1.9, 50.27], [-4.06, 1.0, 49.84], [-0.1, 4.55, 49.82], [-6.18, 3.71, 49.29], [-1.97, 3.7, 49.24], [-4.1, 3.03, 49.16], [-0.03, 1.01, 49.29], [-5.59, 5.6, 48.43], [-2.7, 5.54, 48.34], [-6.61, 2.75, 47.45], [-1.79, 2.85, 47.3], [-4.03, 3.77, 46.65], [-0.11, 0.14, 46.72], [-6.11, 0.88, 46.45], [-2.09, 0.89, 46.43], [-4.12, 1.61, 46.11], [0.02, 3.69, 46.0], [-5.8, 4.67, 45.36], [-2.67, 4.8, 45.18], [-6.67, 1.97, 44.59], [-1.89, 1.81, 44.37], [-3.9, 0.89, 43.7], [-0.11, 4.44, 43.65], [-6.07, 3.75, 43.37], [-2.07, 3.73, 43.36], [-4.11, 3.03, 43.08], [-7.9, 0.91, 43.03], [-5.89, 0.01, 42.36], [-2.67, 5.5, 42.14], [-6.67, 2.67, 41.56], [-1.89, 2.84, 41.35], [-3.9, 3.75, 40.67], [-0.11, 0.21, 40.63], [-6.07, 0.9, 40.34], [-2.07, 0.92, 40.33], [-4.11, 1.61, 40.05], [-7.9, 3.72, 40.0], [-5.89, 4.64, 39.33], [-2.67, 4.8, 39.12], [-6.67, 1.97, 38.53], [-1.89, 1.81, 38.31], [-3.9, 0.89, 37.64], [-0.11, 4.44, 37.59], [-6.07, 3.75, 37.31], [-2.07, 3.73, 37.3], [-4.11, 3.03, 37.02], [-7.9, 0.91, 36.97], [-5.89, 0.01, 36.3], [-2.67, 5.5, 36.08], [-6.67, 2.67, 35.5], [-1.89, 2.78, 35.31], [-3.96, 3.75, 34.68], [-0.14, 0.32, 34.52], [-6.07, 0.96, 34.22], [-2.17, 0.94, 34.21], [-4.12, 1.67, 33.95], [-0.04, 3.84, 34.09], [-5.91, 4.65, 33.43], [-2.48, 4.71, 33.3], [-6.54, 1.77, 32.16], [-1.85, 1.67, 31.93], [-3.94, 1.04, 30.85], [-0.1, 4.24, 31.71], [-6.05, 3.77, 31.54], [-2.12, 3.77, 31.49], [-4.1, 3.18, 31.33], [-0.03, 0.84, 30.82], [-5.93, 5.18, 29.93], [-2.2, 5.19, 29.89]], "largest_force_eV_per_A": 0.055}, "notes_on_the_results": {"warnings": ["Alone, the slab of Ge has states deep in its gap, as a face that isn't fully reconstructed does. Its bare levels, the dipole and the work may therefore be far from a real surface's, and so may the line-up where the crystals hardly bond.", "The comparison with measurements had no search of the whole zone, and took every spin–orbit shift from r²SCAN, so it doesn't test how the edges of BiInO₃ are found here."]}, "run_times": ["structure search with the learned potential PET-MAD and D3 (118 atoms): 348 s on 16 vCPUs (AMD EPYC).", "r²SCAN+rVV10 potentials and edges of a bulk crystal in our DFT code, 2 runs (2 to 20 atoms): 3 to 10 s each on 16 vCPUs (AMD EPYC).", "HSE06 band edges of a bulk crystal in our DFT code (2 atoms): 4 s on 16 vCPUs (AMD EPYC).", "HSE06 band edges of a bulk crystal in our DFT code (20 atoms): 13 s on 60 vCPUs (AMD EPYC).", "r²SCAN+rVV10 relaxation of a slab in our DFT code, 3 runs (48 to 118 atoms): 57 to 381 s each on 16 vCPUs (AMD EPYC, Intel Xeon).", "r²SCAN+rVV10 single point of a slab in our DFT code, 3 runs (48 to 118 atoms): 32 to 164 s each on 16 vCPUs (AMD EPYC).", "HSE06 band edges of Ge, at listed points and over the zone, in our DFT code (2 atoms): 8 s on 16 vCPUs (AMD EPYC).", "HSE06 band edges of BiInO₃, at listed points and over the zone, in our DFT code (20 atoms): 39 s on 16 vCPUs (Intel Xeon).", "HSE06 band edges of BiInO₃ over the zone, without and with spin–orbit coupling, each started from r²SCAN, in our DFT code (20 atoms): 426 s on 16 vCPUs (Intel Xeon)."]}